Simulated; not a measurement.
{"title": "The binding of Al–O pairs in NiSi", "host": {"structure": "MnP type", "space_group": "Pnma (62)", "sites_in_the_supercell": 96, "its_shortest_side_Å": 11.1}, "method": "Plane-wave PAW DFT in VASP 6.6.1, at 0 K and with no zero-point energy, in one periodic supercell of the ideal crystal. The learned potential PET-MAD proposed starts, and r²SCAN relaxed them. PBEsol and RPBE are single points on those structures, scaled to each one's own volume, and might themselves prefer others. All three share r²SCAN's corrections for a denser k-mesh and for elastic images. Relaxations were at a fixed lattice, at 420 eV on a 3×3×3 Γ-centred mesh. The pairs' began shaken, and any symmetry that they nearly ended with was then made exact. The guests' values are from final single points at 500 eV, on a 4×4×4 shifted mesh, with Gaussian smearing of 0.2 eV extrapolated to none. The denser mesh is 6×6×6 shifted, with r²SCAN's density held, so VASP warns of its stress and forces, which aren't used. The ratios of the host's axes are r²SCAN's in our DFT code, another code. The potential relaxed 29 placings of the pair, and r²SCAN 4 of those: the nearest few, and the potential's lowest. So a lower form, or a bound one further apart, can have been missed. Sites are compared without the correction for images, in the limit where the host is rich in Si, and another composition can favour another site. No run with a guest had spin.", "definitions": "A binding energy is the total energy of the two lone guests' cells, less that of the pair's cell and the perfect one, so it's positive where they attract. It's corrected for each cell's elastic energy with its periodic images, by point dipoles in an anisotropic continuum, from r²SCAN's stresses and stiffness in all three methods. Each guest is on the site that r²SCAN found lowest for it alone, of those listed as tried, and may shift in a pair. Only the lowest place of each sort is given, and another, such as a second kind of void, can lie within 0.03 eV. The host lacks only the atoms that the guests replace. No further vacancy, antisite or third guest takes part, and nothing precipitates, though any of those may lie far lower. Spins are collinear, with no spin–orbit coupling. A relaxation volume is that by which the free crystal would swell, and a moment is that in the atom's own sphere. A guest's neighbours are the host's atoms up to 0.35 Å beyond its nearest. A lone guest's offset of under 0.1 Å from its site may only be left from a shaken start.", "lab_check": "Pairs in compounds haven't been checked against measurements.", "known_errors": "The cell's size is probably the largest error. Going from 108 to 256 atoms moved r²SCAN's binding energy of the closest pair by 0.004 eV (2%) for Al–Al in Cu and 0.005 (10%) for Cu–Cu in Al, but by 0.08 (48%) for Ti–O in Al, whose greatest fell by 0.06 (60%). So one of under about 0.1 eV may be the cell's, even where the methods agree. Relaxing at the coarser settings can leave 0.02 eV, which is 20% of a weak binding of 0.1 eV. In five cases, denser meshes moved r²SCAN's by up to 0.024 eV (at most 14% of a case's largest), and the other two methods', with the shared correction, by up to 0.04 (at most 42%). In two, a higher cutoff with harder datasets moved them by up to 0.008 eV (5%). Those tests moved a lone guest's relaxation volume by up to 1.3 Å³ (20%). A harder search with the same potential, from another seed, found no lower pair in 6 of 6 cases. All these tests were in Al or Cu, but for one of the self-consistent mesh in Mo. Halving the smearing moves a binding energy by 0.005 eV on average (5% of a weak one), and by up to 0.025. No second code has repeated these values.", "host's_volume_per_atom_Å³": {"r²SCAN": 11.9, "PBEsol": 11.84, "RPBE": 12.47}, "lone_guests_in_r²SCAN": {"Al": {"site": "in place of Si", "other_sites_tried_eV_above_it": {"in place of Ni": 1.66, "started between the sites, but a host atom then left its own site": 3.18}, "neighbours_Å": "3 Ni at 2.37, 2 Ni at 2.43, 1 Ni at 2.47, 2 Si at 2.68", "off_its_site_Å": 0.1, "Bader_charge": 1.91, "relaxation_volume_Å³": 1.5, "principal_elastic_dipoles_eV": [1.3, 1.5, 2.1]}, "O": {"site": "off-centre in a vacancy of Ni", "other_sites_tried_eV_above_it": {"off-centre in a vacancy of Si": 1.65, "between the sites": 0.95}, "neighbours_Å": "1 Si at 1.74, 2 Si at 1.80", "off_its_site_Å": 1.14, "Bader_charge": -1.73, "relaxation_volume_Å³": 2.4, "principal_elastic_dipoles_eV": [-4.1, 2.2, 7.2]}}, "pairs": [{"distance_Å": 1.81, "binding_energy_eV": {"r²SCAN": 0.33, "PBEsol": 0.245, "RPBE": 0.269}, "of_which_the_corrections_eV": {"for_images": 0.007, "to_the_densest_mesh": -0.005}, "r²SCAN": {"their_sites'_distance_Å": 2.36, "shared_neighbours": 0, "change_in_relaxation_volume_Å³": 0.0, "host's_largest_move_Å": 0.19, "Al": {"neighbours_Å": "2 Ni at 2.33, 2 Ni at 2.37, 1 Ni at 2.56", "off_its_site_Å": 0.42, "Bader_charge": 2.03}, "O": {"neighbours_Å": "2 Si at 1.77", "off_its_site_Å": 1.17, "Bader_charge": -1.72}}}, {"distance_Å": 1.85, "binding_energy_eV": {"r²SCAN": 0.671, "PBEsol": 0.589, "RPBE": 0.6}, "of_which_the_corrections_eV": {"for_images": -0.006, "to_the_densest_mesh": -0.002}, "r²SCAN": {"their_sites'_distance_Å": 2.31, "shared_neighbours": 0, "change_in_relaxation_volume_Å³": -0.8, "host's_largest_move_Å": 0.31, "Al": {"neighbours_Å": "1 Ni at 2.36, 1 Ni at 2.41, 1 Ni at 2.42, 1 Ni at 2.49, 1 Ni at 2.66", "off_its_site_Å": 0.29, "Bader_charge": 1.99}, "O": {"neighbours_Å": "1 Si at 1.72, 1 Si at 1.75", "off_its_site_Å": 1.13, "Bader_charge": -1.74}}}, {"distance_Å": 3.64, "binding_energy_eV": {"r²SCAN": 0.003, "PBEsol": 0.006, "RPBE": 0.006}, "of_which_the_corrections_eV": {"for_images": 0.002, "to_the_densest_mesh": -0.001}, "r²SCAN": {"their_sites'_distance_Å": 4.09, "shared_neighbours": 0, "change_in_relaxation_volume_Å³": -0.1, "host's_largest_move_Å": 0.29, "Al": {"neighbours_Å": "1 Ni at 2.35, 2 Ni at 2.38, 1 Ni at 2.42, 1 Ni at 2.43, 1 Ni at 2.46, 1 Si at 2.64", "off_its_site_Å": 0.08, "Bader_charge": 1.91}, "O": {"neighbours_Å": "1 Si at 1.74, 1 Si at 1.79, 1 Si at 1.80", "off_its_site_Å": 1.12, "Bader_charge": -1.74}}}, {"distance_Å": 4.46, "binding_energy_eV": {"r²SCAN": 0.073, "PBEsol": 0.067, "RPBE": 0.063}, "of_which_the_corrections_eV": {"for_images": 0.01, "to_the_densest_mesh": -0.002}, "r²SCAN": {"their_sites'_distance_Å": 3.75, "shared_neighbours": 0, "change_in_relaxation_volume_Å³": -0.2, "host's_largest_move_Å": 0.31, "Al": {"neighbours_Å": "2 Ni at 2.39, 1 Ni at 2.40, 3 Ni at 2.43, 2 Si at 2.64", "off_its_site_Å": 0.1, "Bader_charge": 1.93}, "O": {"neighbours_Å": "1 Si at 1.74, 2 Si at 1.79", "off_its_site_Å": 1.13, "Bader_charge": -1.73}}}], "greatest_binding_energy_of_these_eV": {"r²SCAN": 0.671, "PBEsol": 0.589, "RPBE": 0.6}, "the_methods'_agreement": {"r²SCAN's_lowest_form_within_0.15_Å_of_the_closest": "attracts in r²SCAN, PBEsol and RPBE", "each_method's_lowest_form": "attracts in r²SCAN, PBEsol and RPBE", "methods_that_prefer_another_form_than_r²SCAN's_by_over_0.02_eV": "none"}, "pairing_constant": {"about": "The number of pairs over the product of the lone guests' numbers, all three counted per host atom, in a dilute solution at equilibrium. It's summed over the listed forms that bind, each by its number of orientations, and has no vibrational or magnetic entropy, so it's good only to an order of magnitude at best. It's less sure where a lone guest rattles on its site, as F does in Cu, whose 24 orientations could as well count as one. The guests may not move fast enough to reach it.", "log10_at_100_°C": {"r²SCAN": 9.7, "PBEsol": 8.6, "RPBE": 8.7}, "log10_at_400_°C": {"r²SCAN": 5.6, "PBEsol": 5.0, "RPBE": 5.1}}, "atoms_near_r²SCAN's_lowest_pair_Å": "Al 0.00 0.00 0.00; O -0.93 1.59 -0.09; Si -2.01 1.50 -1.42; Si 0.02 3.06 -0.18; Ni -1.00 -1.85 1.07; Ni 1.67 -0.15 -1.73; Ni 1.78 1.59 0.41; Ni 1.60 -1.87 0.37; Ni -0.91 -0.22 -2.49; Ni -3.64 1.48 0.37; Si -1.79 -1.82 -1.12; Si -2.60 3.14 1.65; Ni -0.90 3.23 -2.49; Si 0.65 1.51 2.48; Si -2.60 -0.18 1.63; Si 2.54 -0.16 1.61; Si 0.71 -1.85 2.55; Ni -0.88 -0.20 3.13; Si 0.67 1.48 -3.00; Ni -0.96 4.73 1.04", "doubts": ["Some of these results are doubtful; see the notes after them."], "notes_on_the_results": {"doubts": ["Alone, O is in effect an interstitial bound to a vacancy, so part of a binding may be to the vacancy."]}, "run_times": ["a reference's energy against its size, by r²SCAN in VASP, 3 runs (4 to 8 atoms): 200 to 847 s each on 32 vCPUs (AMD EPYC).", "a reference's energy against its size, by PBEsol in VASP (8 atoms): 581 s on 32 vCPUs (AMD EPYC).", "a reference's energy against its size, by RPBE in VASP (8 atoms): 678 s on 32 vCPUs (AMD EPYC).", "a relaxation by r²SCAN at the quick settings, in VASP, 22 runs (96 to 97 atoms): 3,004 to 16,402 s each on 32 vCPUs (AMD EPYC, Intel Xeon).", "the strained host, for its stiffness, by r²SCAN in VASP, 6 runs (8 atoms): 1,081 to 1,292 s each on 32 vCPUs (AMD EPYC).", "tests of the perfect cell for a distortion and a moment, by r²SCAN in VASP (96 atoms): 10,578 s on 32 vCPUs (AMD EPYC).", "a single point by r²SCAN at the final settings, and on a denser mesh with its density held, in VASP, 13 runs (96 to 97 atoms): 3,361 to 16,614 s each on 32 vCPUs (AMD EPYC, Intel Xeon).", "a search with the learned potential PET-MAD, 11 runs: 28 to 209 s each on 8 vCPUs (AMD EPYC, Intel Xeon).", "a single point by PBEsol at the final settings, in VASP, 7 runs (96 atoms): 637 to 2,133 s each on 32 vCPUs (AMD EPYC, Intel Xeon).", "a single point by RPBE at the final settings, in VASP, 7 runs (96 atoms): 925 to 3,113 s each on 32 vCPUs (AMD EPYC, Intel Xeon)."]}